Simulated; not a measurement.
{"material": "amorphous Si₁₈Ge₅Se₆₇S₁₀", "family": "chalcogenide glasses", "design": {"Ge": 5, "As": 0, "Sb": 0, "Si": 18, "Ga": 0, "chalcogens": {"Se": 87, "S": 13}}, "nominal_atomic_percent": {"Si": 18, "Ge": 5, "Se": 66.99, "S": 10.01}, "method": "One small cell of this glass, which a learned potential quenched from the melt. r²SCAN-D3 in the DFT code relaxed the atoms without spin, in a cell whose volume the potential had set, and HSE06 was run on the result. A gap lies between a cell's highest filled and lowest empty levels at Γ. The gap without tail states leaves about four orbitals per hundred atoms out of each band. The formation energy is from the elements' crystals, with no correction. The quench is many orders of magnitude faster than any real melt's, and the glass has no hydrogen or pores, so a deposited film may be denser or lighter. This composition may crystallise or unmix when it is really melted. In tests r²SCAN-D3 lowered the potential's resting cells by 20 to 75 meV/atom, so the potential's structures are approximate.", "check_against_measurements": "None of these values has been checked against measurements.", "atoms_in_the_cell": {"Ge": 4, "S": 8, "Se": 53, "Si": 14}, "shows_crystalline_order": false, "formation_energy_ev_per_atom": -0.262, "r2scan_gap_ev": 1.618, "r2scan_gap_without_tail_states_ev": 2.128, "hse06_gap_ev": 2.286, "hse06_gap_without_tail_states_ev": 2.799, "relaxation": {"converged": true, "steps": 19, "energy_change_ev": -2.419, "largest_force_left_ev_per_angstrom": 0.047}, "structure_from_the_learned_potential": {"cubic_cell_side_angstrom": 13.74, "positions_angstrom": {"Ge": [[2.133, 2.095, 1.092], [6.948, 1.368, 6.995], [1.775, 12.534, 2.768], [2.026, 10.938, 13.284]], "S": [[6.868, 13.088, 0.34], [5.998, 12.304, 3.6], [8.326, 7.625, 11.64], [11.048, 10.288, 8.788], [2.843, 12.099, 4.709], [3.579, 8.155, 10.297], [12.959, 7.39, 8.258], [9.119, 10.722, 12.527]], "Se": [[8.051, 2.692, 0.806], [7.258, 9.868, 9.346], [3.22, 4.944, 2.868], [2.418, 8.631, 13.713], [9.257, 13.633, 3.131], [7.297, 12.779, 7.219], [4.414, 1.714, 1.665], [9.406, 6.883, 8.072], [12.996, 5.025, 10.847], [3.654, 1.238, 7.717], [0.332, 11.381, 7.089], [4.632, 8.971, 3.007], [2.666, 11.567, 11.067], [5.557, 2.231, 8.687], [11.023, 6.776, 3.073], [12.571, 2.686, 6.497], [12.581, 5.513, 4.289], [4.874, 6.347, 5.398], [11.311, 9.138, 5.629], [0.665, 0.872, 2.522], [7.91, 13.701, 10.789], [5.077, 3.969, 1.795], [5.136, 6.346, 12.73], [1.902, 1.786, 12.473], [1.757, 8.472, 5.399], [9.165, 2.111, 7.218], [6.267, 6.081, 8.985], [7.146, 9.477, 5.713], [5.595, 10.156, 12.749], [13.443, 11.335, 13.651], [1.517, 5.043, 6.06], [3.727, 1.843, 5.46], [10.504, 13.676, 13.413], [9.063, 5.481, 3.017], [11.262, 4.573, 6.005], [11.381, 2.652, 2.015], [3.514, 5.646, 7.178], [0.616, 3.601, 7.704], [0.055, 10.916, 3.149], [10.941, 12.897, 6.099], [5.02, 9.839, 6.666], [3.821, 3.025, 11.88], [8.149, 10.123, 2.17], [10.315, 5.392, 13.248], [12.639, 4.912, 13.152], [3.335, 12.279, 0.993], [12.767, 11.473, 11.409], [3.13, 4.496, 10.16], [12.807, 7.345, 10.471], [6.018, 2.048, 4.931], [1.466, 4.364, 1.417], [0.744, 12.763, 10.477], [10.036, 13.29, 9.79]], "Si": [[8.516, 12.75, 12.769], [6.435, 10.206, 3.676], [11.109, 8.399, 7.791], [4.208, 8.386, 12.327], [7.527, 9.631, 11.607], [4.026, 8.47, 5.145], [9.725, 1.247, 1.358], [9.765, 4.107, 1.328], [7.619, 12.347, 2.202], [4.572, 6.268, 10.527], [7.833, 7.657, 9.566], [1.258, 10.709, 5.083], [11.825, 10.961, 6.901], [9.383, 13.606, 7.625]]}}, "structure_relaxed_by_dft": {"cubic_cell_side_angstrom": 13.74, "positions_angstrom": {"Ge": [[2.05, 2.055, 0.911], [7.126, 1.518, 6.983], [1.546, 12.551, 2.833], [1.894, 10.543, 13.491]], "S": [[7.015, 13.132, 0.406], [6.034, 12.385, 3.65], [8.418, 7.608, 11.633], [10.937, 10.356, 8.893], [2.626, 12.296, 4.807], [3.831, 8.012, 10.504], [12.638, 7.418, 7.757], [9.18, 10.682, 12.513]], "Se": [[8.513, 2.88, 0.113], [7.031, 9.807, 9.507], [2.893, 4.822, 2.932], [2.544, 8.298, 0.176], [9.022, 0.552, 3.211], [7.796, 12.964, 7.055], [4.235, 1.66, 1.779], [9.187, 7.066, 7.943], [11.54, 4.916, 10.233], [3.959, 0.837, 7.388], [0.422, 10.886, 7.301], [5.154, 8.901, 2.872], [2.346, 11.217, 11.238], [5.559, 1.94, 8.709], [9.965, 7.004, 3.647], [13.197, 2.931, 5.026], [12.032, 6.1, 4.089], [4.815, 6.255, 5.191], [10.927, 9.717, 5.632], [0.503, 0.854, 2.303], [8.091, 0.137, 11.011], [4.853, 3.923, 2.049], [5.256, 6.079, 12.944], [1.786, 1.586, 12.3], [1.916, 8.533, 4.918], [9.26, 2.437, 7.507], [6.371, 5.79, 9.238], [7.241, 9.635, 5.828], [5.757, 9.878, 13.103], [13.29, 10.594, 0.172], [1.422, 5.457, 6.759], [3.886, 2.324, 5.609], [10.691, 13.419, 0.002], [8.613, 5.289, 2.667], [11.483, 4.371, 5.661], [11.503, 2.825, 1.904], [3.66, 5.755, 7.209], [0.966, 3.115, 6.82], [13.474, 11.117, 3.436], [11.651, 13.418, 6.833], [4.978, 9.823, 6.518], [3.699, 2.58, 11.44], [8.598, 10.501, 2.471], [11.053, 5.983, 0.003], [12.428, 4.646, 12.329], [3.13, 12.0, 1.171], [12.662, 10.626, 11.635], [2.947, 4.581, 10.357], [12.634, 7.058, 9.916], [6.195, 2.17, 4.904], [1.536, 4.359, 1.049], [0.309, 12.369, 10.998], [10.245, 13.604, 10.036]], "Si": [[8.687, 12.731, 12.88], [6.706, 10.348, 3.733], [10.859, 8.602, 7.664], [4.362, 8.14, 12.577], [7.553, 9.56, 11.71], [4.194, 8.437, 4.897], [9.852, 1.401, 1.258], [9.971, 4.337, 1.118], [7.724, 12.616, 2.38], [4.657, 6.061, 10.755], [7.726, 7.634, 9.612], [1.21, 10.735, 5.151], [11.882, 11.172, 7.135], [9.666, 0.212, 7.86]]}}, "run_times": ["a learned potential's quench at 0.5 K/ps in LAMMPS, 4 melts to a run, 4 runs (400 atoms): 5,720 to 5,897 s each on 4 vCPUs (AMD EPYC).", "a learned potential's quench of 6 small cells in LAMMPS (79 atoms): 171 s on 4 vCPUs (AMD EPYC).", "r²SCAN-D3 relaxation, 6 runs (79 to 81 atoms): 205 to 773 s each on 16 vCPUs (Intel Xeon).", "r²SCAN-D3 single point, 6 runs (79 to 81 atoms): 13 to 30 s each on 16 vCPUs (Intel Xeon).", "HSE06 single point, 6 runs (79 to 81 atoms): 38 to 82 s each on 16 vCPUs (Intel Xeon)."]}